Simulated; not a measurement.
{"material": "amorphous Si₈₉Ta₁₁ oxide", "family": "silicate, aluminate and oxynitride glasses", "design": {"Al": 0, "Mg": 0, "Sr": 0, "La": 0, "Y": 0, "Sc": 0, "Ta": 11, "Ti": 0, "nitrogen": 0}, "nominal_atomic_percent": {"Si": 29.13, "Ta": 3.6, "O": 67.27}, "method": "One small cell of this glass, which a learned potential quenched from the melt. r²SCAN in the DFT code relaxed the atoms without spin, in a cell whose volume the potential had set, and HSE06 was run on the result. A gap lies between a cell's highest filled and lowest empty levels at Γ, so tail and defect states count. The formation energy is from the elements' crystals and O₂ and N₂ molecules, with no correction. The quench is many orders of magnitude faster than any real melt's, and the glass has no hydrogen or pores, so a deposited film may be denser or lighter. This composition may crystallise or unmix when it is really melted.", "check_against_measurements": "None of these values has been checked against measurements.", "atoms_in_the_cell": {"O": 53, "Si": 24, "Ta": 2}, "shows_crystalline_order": false, "formation_energy_ev_per_atom": -2.924, "r2scan_gap_ev": 4.724, "hse06_gap_ev": 5.931, "relaxation": {"converged": true, "steps": 6, "energy_change_ev": -0.097, "largest_force_left_ev_per_angstrom": 0.045}, "structure_from_the_learned_potential": {"cubic_cell_side_angstrom": 10.695, "positions_angstrom": {"O": [[6.107, 6.374, 3.292], [9.975, 10.154, 0.267], [2.563, 3.265, 5.481], [0.356, 6.871, 3.274], [5.451, 8.262, 10.197], [8.101, 6.16, 8.164], [7.025, 6.197, 10.534], [6.309, 10.461, 5.37], [7.432, 8.5, 3.987], [8.155, 1.431, 10.543], [7.027, 8.206, 1.521], [8.274, 8.456, 9.942], [6.269, 4.395, 8.697], [0.415, 4.684, 6.19], [8.759, 6.059, 5.695], [4.825, 1.877, 4.843], [10.448, 2.025, 0.896], [3.533, 3.817, 10.121], [4.065, 5.597, 8.148], [1.993, 6.092, 9.584], [2.766, 6.237, 4.057], [4.133, 7.273, 1.68], [2.317, 8.666, 3.511], [6.171, 5.654, 6.423], [10.483, 4.906, 1.51], [9.284, 0.856, 6.306], [2.028, 3.937, 8.056], [3.935, 1.861, 1.347], [8.896, 3.393, 5.966], [8.568, 6.4, 2.655], [8.102, 3.212, 1.818], [3.531, 0.119, 3.41], [5.915, 0.696, 2.791], [0.271, 8.18, 9.433], [4.633, 4.434, 4.332], [4.804, 8.594, 4.584], [2.306, 8.2, 7.882], [9.927, 1.94, 3.841], [0.577, 10.079, 7.13], [0.785, 2.047, 6.858], [8.324, 4.01, 10.037], [2.773, 8.44, 10.433], [1.092, 7.837, 5.618], [9.887, 4.479, 3.864], [4.322, 4.473, 1.733], [4.776, 3.461, 6.808], [7.469, 1.858, 4.54], [6.957, 8.037, 6.418], [2.832, 9.819, 5.821], [10.095, 7.568, 1.0], [10.215, 1.073, 8.923], [4.376, 9.95, 1.114], [5.986, 2.972, 0.268]], "Si": [[7.584, 2.884, 0.288], [6.352, 8.869, 5.138], [10.083, 6.391, 2.096], [9.663, 4.725, 5.442], [1.826, 7.704, 9.348], [9.742, 0.998, 10.491], [1.445, 3.495, 6.637], [7.49, 5.213, 9.343], [8.935, 1.968, 5.165], [5.313, 4.798, 7.484], [10.554, 0.823, 7.345], [4.439, 3.257, 0.66], [4.435, 0.505, 2.111], [7.532, 6.516, 6.662], [1.592, 7.362, 4.135], [7.313, 7.359, 2.856], [4.176, 8.447, 0.541], [6.112, 1.049, 4.382], [4.18, 3.26, 5.314], [2.898, 4.859, 9.031], [1.67, 8.993, 6.628], [6.948, 7.819, 10.655], [3.431, 9.502, 4.344], [9.819, 8.601, 10.499]], "Ta": [[9.873, 3.238, 2.357], [4.338, 5.82, 3.021]]}}, "structure_relaxed_by_dft": {"cubic_cell_side_angstrom": 10.695, "positions_angstrom": {"O": [[6.102, 6.405, 3.318], [10.011, 10.179, 0.253], [2.609, 3.299, 5.557], [0.363, 6.893, 3.275], [5.486, 8.222, 10.193], [8.092, 6.181, 8.185], [7.145, 6.231, 10.606], [6.331, 10.489, 5.388], [7.432, 8.531, 4.014], [8.157, 1.412, 10.496], [7.022, 8.25, 1.545], [8.294, 8.502, 9.956], [6.178, 4.528, 8.801], [0.422, 4.672, 6.134], [8.749, 6.042, 5.718], [4.798, 1.862, 4.852], [10.42, 2.049, 0.844], [3.526, 3.801, 10.109], [3.958, 5.547, 8.072], [1.992, 6.093, 9.607], [2.761, 6.183, 3.968], [4.163, 7.218, 1.65], [2.366, 8.641, 3.503], [6.164, 5.684, 6.471], [10.418, 4.934, 1.494], [9.268, 0.828, 6.26], [1.916, 3.897, 8.116], [3.925, 1.815, 1.32], [8.91, 3.385, 5.979], [8.558, 6.443, 2.696], [8.102, 3.182, 1.782], [3.544, 0.123, 3.426], [5.918, 0.711, 2.799], [0.298, 8.198, 9.457], [4.644, 4.431, 4.353], [4.816, 8.626, 4.628], [2.302, 8.196, 7.883], [9.876, 1.981, 3.812], [0.554, 10.049, 7.103], [0.763, 2.024, 6.782], [8.296, 3.993, 9.998], [2.813, 8.434, 10.428], [1.151, 7.795, 5.608], [9.839, 4.498, 3.839], [4.327, 4.415, 1.723], [4.877, 3.437, 6.828], [7.441, 1.912, 4.546], [6.977, 8.056, 6.441], [2.814, 9.821, 5.819], [10.082, 7.591, 1.019], [10.203, 1.06, 8.872], [4.422, 9.901, 1.154], [5.977, 2.927, 0.245]], "Si": [[7.58, 2.858, 0.242], [6.363, 8.896, 5.17], [10.06, 6.408, 2.119], [9.654, 4.713, 5.42], [1.847, 7.707, 9.357], [9.748, 1.0, 10.441], [1.422, 3.486, 6.641], [7.487, 5.251, 9.376], [8.92, 1.977, 5.159], [5.287, 4.82, 7.509], [10.541, 0.801, 7.293], [4.428, 3.217, 0.638], [4.445, 0.482, 2.121], [7.532, 6.528, 6.681], [1.628, 7.341, 4.114], [7.303, 7.4, 2.881], [4.214, 8.414, 0.542], [6.112, 1.06, 4.389], [4.214, 3.262, 5.362], [2.844, 4.835, 9.028], [1.671, 8.977, 6.619], [6.989, 7.847, 10.682], [3.434, 9.505, 4.354], [9.838, 8.622, 10.511]], "Ta": [[9.87, 3.24, 2.313], [4.365, 5.78, 3.001]]}}, "run_times": ["a learned potential's quench at 7 K/ps in LAMMPS, 4 melts to a run, 4 runs (400 to 401 atoms): 3,723 to 3,883 s each on 4 vCPUs (AMD EPYC).", "a learned potential's quench of 6 small cells in LAMMPS (79 atoms): 171 s on 4 vCPUs (AMD EPYC).", "r²SCAN relaxation, 6 runs (79 to 83 atoms): 18 to 37 s each on 16 vCPUs (AMD EPYC, Intel Xeon).", "r²SCAN single point, 6 runs (79 to 83 atoms): 6 to 11 s each on 16 vCPUs (AMD EPYC, Intel Xeon).", "HSE06 single point, 6 runs (79 to 83 atoms): 13 to 21 s each on 16 vCPUs (AMD EPYC, Intel Xeon)."]}